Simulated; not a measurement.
{"property": "nucleation of a metal on a surface: a small cluster, flat against heaped", "metal": "Zn", "atoms": 4, "substrate": "θ-TaN(0001), with a full layer of NH in the places of the next N", "series": ["Zn clusters on θ-TaN(0001), with a full layer of NH in the places of the next N, by the number of atoms", "Clusters of 4 atoms on θ-TaN(0001), with a full layer of NH in the places of the next N, by the metal", "Clusters of 4 Zn atoms, by the substrate"], "slab": "The slab was cut from the bulk crystal, with 7 atomic layers, and Ta outermost on both sides before its top was covered. The lowest 3 are held at the bulk's places. Its cell has 108 atoms. θ-TaN has the structure of WC, and isn't the usual hexagonal phase, ε. Barrier films are mostly cubic or amorphous. The full, ordered layer is an idealised ending.", "method": "Plane-wave PAW DFT, with a dipole correction, a 3×3 k-mesh and 0.15 eV of Gaussian smearing, from which the energies are extrapolated to none. PBEsol (cutoff 510 eV) chose the structures. r²SCAN+rVV10 (510 eV) and RPBE (510 eV) relaxed those again wherever they give a value, with no wider search. All are on r²SCAN+rVV10's lattice. In the DFT code each final energy had a search for lower electronic states with collinear spins, which doesn't try every magnetic order. There is no spin–orbit, zero-point or thermal term, and no vibrations were calculated. The free atom is in each method's lowest state, which needn't be the real atom's.", "search": "The learned potentials PET-MAD-S v1.6.0 and PET-OMat-S v1.0.0 (with D3) and a third one relaxed 450 random, grown and altered starts, and any that split or came within 4.3 Å of its periodic image was dropped. PBEsol at 450 eV on a 2×2 k-mesh shifted off Γ began to relax 19 of their low structures, and went on with 9, of which 4 had the full settings. A potential also chose some of the relaxations' steps, but every structure here ends on DFT's own forces (at most 0.06 eV/Å, or 0.08 in the other relaxed methods).", "definitions": "A cluster is heaped if an atom sits on top of others, or stands over 1.2 Å above one and clearly further from the slab, so an upright one counts. Any other is called flat, and can be tilted, puckered or even three-dimensional. Either may be a saddle. One under which a bond of the slab has parted counts apart, as reacted. Reactions, alloying and defects weren't searched for. But for their difference, the energies are of the lower of flat and heaped, and a positive binding is a gain.", "known_errors": "This method missed our own marks against measurements. In r²SCAN+rVV10, dimers' binding on metals had a median error of 47% (0.09 eV; always guessing the measured median gives 34%), too strong in 6 of 14, with the right sign in 10 of 11 changes over 0.1 eV. Lone atoms' binding, nearly all on metals, had a median error of 26% (0.53 eV; always guessing the measured median gives 15%), too strong in 21 of 26, with the right sign in 48 of 62 changes over 0.1 eV. Whether the flat cluster of six is the lower gave the observed wetting in 50 of 59 pairs, and wrongly said 'wets' in 9 and 'does not wet' in 0, while guessing that metals alone are wetted gets 50. No nitride, silica or passivated face was among these. A search of twice the effort from another seed, on 25 random pairs of this sort, ended over 0.1 eV lower for 8 of 129 structures and as much higher for 1 (by at most 1.2 eV, or 11% of that one's binding against free atoms). It found 6 forms that the first hadn't, and missed 3. With a denser mesh (and a metal one layer thicker) or a wider sheet, the binding per atom of 12 clusters of four against free atoms moved by at most 0.09 eV (2%). Heaped less flat moved by at most 0.11 eV (10% of its mean size), but for one case whose new search missed the lowest heap, by 2.0 eV.", "doubts": ["Some of these results are doubtful; see the notes after them."], "energies_eV": {"heaped less flat, for the whole cluster (positive if flat is lower)": {"PBEsol": -0.64, "r²SCAN+rVV10": -0.82}, "binding per atom, against lone adatoms": {"PBEsol": 0.39, "r²SCAN+rVV10": 0.42, "RPBE": 0.11}, "binding of the last atom, against a lone adatom": {"PBEsol": 0.92, "r²SCAN+rVV10": 1.07, "RPBE": 0.35}, "energy per atom over the bulk metal": {"PBEsol": 1.06, "r²SCAN+rVV10": 1.06, "RPBE": 0.62}, "binding per atom, against free atoms": {"PBEsol": 0.52, "r²SCAN+rVV10": 0.63, "RPBE": 0.12}, "binding against two clusters, of 2 and 2 atoms": {"PBEsol": 1.25, "r²SCAN+rVV10": 1.41}}, "agreement_on_the_sign": {"heaped less flat, for the whole cluster (positive if flat is lower)": "all 2 methods agree", "binding per atom, against lone adatoms": "all 3 methods agree"}, "changes_of_form": ["In RPBE the flat cluster became heaped."], "structures_in_PBEsol": {"surface_cell_ang": [[10.15, 0.0], [-5.07, 8.79]], "flat": {"shape": "planar", "raised_atoms": 0, "distances_between_neighbours_ang": [2.6, 2.81, 2.81, 2.85, 2.85], "each_atom's_nearest_in_the_slab_ang": ["H 2.45, H 2.50, H 2.63", "H 2.59, H 2.59, H 2.59", "H 2.56, H 2.64, H 2.65", "H 2.45, H 2.51, H 2.63"], "heights_over_the_clean_slab's_highest_atom_but_H_ang": [2.87, 2.98, 3.05, 2.88], "largest_move_of_a_slab_atom_but_H_ang": 0.01, "bader_charge_e": 0.06, "atoms'_Hirshfeld_moments_muB": [0.0, 0.0, 0.0, 0.0], "moment_of_the_cell_muB": 0.0, "work_function_eV": 3.65, "binding_within_the_cluster_lifted_off_and_frozen_eV": 0.82, "binding_of_that_frozen_cluster_to_the_slab_eV": 0.61, "distance_to_its_periodic_image_ang": 5.1, "atoms_from_its_middle_ang": ["Zn -1.12 -0.66 -0.07", "Zn 1.25 -2.17 0.04", "Zn -1.27 2.18 0.10", "Zn 1.13 0.64 -0.07"], "nearest_slab_atoms_ang": ["H -0.47 0.82 -1.92", "H -0.46 -2.22 -1.91", "H 2.15 -0.71 -1.91", "H 2.11 -3.64 -1.92", "H -2.99 -0.70 -1.92", "H 2.10 2.24 -1.92", "H -2.97 2.25 -1.92", "H -0.47 3.70 -1.92", "N -0.44 0.77 -2.95", "N -0.44 -2.17 -2.94", "N 2.11 -0.70 -2.94"]}, "heaped": {"shape": "three-dimensional", "raised_atoms": 3, "distances_between_neighbours_ang": [2.56, 2.57, 2.57, 2.65, 2.7, 2.71], "each_atom's_nearest_in_the_slab_ang": ["H 3.08, H 3.13, H 3.37", "N 2.11, N 2.11, N 2.14, H 2.26, H 2.27, H 2.27", "H 3.34", "H 3.08, H 3.16, H 3.34"], "heights_over_the_clean_slab's_highest_atom_but_H_ang": [3.52, 1.34, 3.67, 3.52], "largest_move_of_a_slab_atom_but_H_ang": 0.07, "bader_charge_e": 0.37, "atoms'_Hirshfeld_moments_muB": [0.0, 0.0, 0.0, 0.0], "moment_of_the_cell_muB": 0.0, "work_function_eV": 4.21, "binding_within_the_cluster_lifted_off_and_frozen_eV": 1.55, "binding_of_that_frozen_cluster_to_the_slab_eV": 0.52, "distance_to_its_periodic_image_ang": 8.0, "atoms_from_its_middle_ang": ["Zn 0.70 -1.34 0.51", "Zn 0.07 0.14 -1.67", "Zn 0.74 1.22 0.65", "Zn -1.51 -0.02 0.51"], "nearest_slab_atoms_ang": ["N -0.78 1.59 -2.95", "N 1.76 0.12 -2.95", "N -0.79 -1.35 -2.95", "H -1.04 -1.79 -2.06", "H -1.07 2.06 -2.07", "H 2.31 0.11 -2.07", "Ta 0.91 1.59 -4.23", "Ta -1.64 0.12 -4.23", "Ta 0.91 -1.35 -4.23", "H 1.75 -2.81 -1.98", "H -3.31 0.12 -1.98", "H 1.76 3.05 -1.98"]}}, "lone_adatom": {"binding_against_the_free_atom_eV": {"PBEsol": 0.13, "r²SCAN+rVV10": 0.2, "RPBE": 0.0}, "in_PBEsol": {"each_atom's_nearest_in_the_slab_ang": ["H 2.53, H 2.56, H 2.56"], "heights_over_the_clean_slab's_highest_atom_but_H_ang": [2.91], "largest_move_of_a_slab_atom_but_H_ang": 0.01, "bader_charge_e": 0.02, "atoms'_Hirshfeld_moments_muB": [0.0], "moment_of_the_cell_muB": 0.0, "work_function_eV": 3.15}}, "free_atom's_unpaired_electrons": {"PBEsol": 0.0, "r²SCAN+rVV10": 0.0, "RPBE": 0.0}, "bulk_metal_cohesive_energy_eV": {"PBEsol": 1.58, "r²SCAN+rVV10": 1.69, "RPBE": 0.74}, "clean_slab_in_PBEsol": {"work_function_eV": 2.85}, "other_runs": "Those of the lone adatom, the clean slab and the other references are in this pair's record of two atoms, and each smaller cluster's in its own.", "notes_on_the_results": {"doubts": ["The lowest clusters of 2 and 3 lie at another depth than this size's, by over 1.5 Å. So a binding that counts from such a one includes a change of place, and can be large and of either sign.", "The lone adatom is only metastable. A separate search found one that stretches or opens a bond of the surface, and is more strongly bound by 0.60 eV in r²SCAN+rVV10 (75% of its binding).", "With 4 Zn a learned potential gave a lower structure that came too near its periodic image, such as an endless chain, so a larger cell may hold a lower and longer shape.", "The program questioned the state or energy of the flat cluster of 3 in r²SCAN+rVV10 (lower_energy_magnetic_state), the heaped cluster of 3 in r²SCAN+rVV10 (lower_energy_magnetic_state), the flat cluster in r²SCAN+rVV10 (unconfirmed_state), the heaped cluster in r²SCAN+rVV10 (lower_energy_magnetic_state) and the clean slab in r²SCAN+rVV10 (lower_energy_magnetic_state).", "The clean slab is magnetic in r²SCAN+rVV10, which may be an artefact, and the energies there include whatever of that magnetism the metal quenches."]}, "run_times": ["relaxations with a learned potential, and not DFT, 5 runs (112 atoms): 1 to 40 s each on one shared H100.", "search for a cluster's structures on the learned potential PET-MAD-S v1.6.0 (112 atoms): 402 s on 8 vCPUs (AMD EPYC).", "search for a cluster's structures on the learned potential PET-OMat-S v1.0.0 (112 atoms): 668 s on 8 vCPUs (AMD EPYC).", "PBEsol points of a first look at a cluster, in the DFT code, 3 runs (112 atoms): 11 to 14 s each on one H100.", "PBEsol points of a first look at a cluster (first steps chosen on PET-OMat-S v1.0.0, corrected to them), in the DFT code, 8 runs (112 atoms): 16 to 18 s each on one H100.", "PBEsol points of a first look at a cluster (first steps chosen on PET-MAD-S v1.6.0, corrected to them), in the DFT code, 8 runs (112 atoms): 19 to 24 s each on one H100.", "PBEsol points that relax a cluster (first steps chosen on PET-MAD-S v1.6.0, corrected to them), in the DFT code, 3 runs (112 atoms): 23 to 27 s each on one H100.", "PBEsol points that relax a cluster (first steps chosen on PET-OMat-S v1.0.0, corrected to them), in the DFT code, 2 runs (112 atoms): 27 to 34 s each on one H100.", "PBEsol points that relax a cluster, with the search for lower states (first steps chosen on PET-OMat-S v1.0.0, corrected to them), in the DFT code (112 atoms): 56 s on one H100.", "PBEsol points that relax a cluster, with the search for lower states (first steps chosen on PET-MAD-S v1.6.0, corrected to them), in the DFT code (112 atoms): 79 s on one H100.", "PBEsol points that relax a cluster, with the search for lower states, in the DFT code, 2 runs (112 atoms): 51 to 57 s each on one H100.", "r²SCAN+rVV10 points that relax a cluster, with the search for lower states (first steps chosen on PET-MAD-S v1.6.0, corrected to them), in the DFT code (112 atoms): 224 s on one H100.", "RPBE points that relax a cluster, with the search for lower states (first steps chosen on PET-MAD-S v1.6.0, corrected to them), in the DFT code (112 atoms): 131 s on one H100.", "PBEsol single points of a cluster lifted off its slab, with the search for lower states, in the DFT code, 2 runs (4 atoms): 8 s each on one H100.", "r²SCAN+rVV10 points that relax a cluster, with the search for lower states, in the DFT code (112 atoms): 153 s on one H100.", "RPBE points that relax a cluster, with the search for lower states, in the DFT code (112 atoms): 46 s on one H100."]}